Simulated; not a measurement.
{"formula": "La4SiBr6", "space_group": "Pbam", "property": "plasma frequency and Fermi velocity", "method": {"name": "r²SCAN+rVV10", "program": "The DFT code and BoltzTraP2 26.3.1", "known_error": "In our tests on 28 metals, its plasma frequencies missed the measured ones by 13% in the median and were mostly too high, most of all in the magnets Fe and FeSn, at 1.7 and 2.6 times the measured."}, "notes": ["BoltzTraP2 interpolated the bands from 324 irreducible k-points. The sums over the Fermi surface are at 300 K, without spin–orbit coupling. The plasma frequency is Drude's, unscreened. All electrons are taken to have one mean free path λ, which isn't calculated. Correlations that make electrons heavier are left out."], "caution": "Some of these results are doubtful; see the notes after them.", "structure": {"cell": {"a": 13.737, "b": 14.56, "c": 4.291}, "sites": [["La", "4g", 0.1134, 0.1682, 0], ["La", "4h", 0.1263, 0.9243, 0.5], ["Si", "2a", 0, 0, 0], ["Br", "4g", 0.2296, 0.35, 0], ["Br", "4h", 0.0107, 0.7413, 0.5], ["Br", "4h", 0.2471, 0.6007, 0.5]], "relaxed_in": "r²SCAN+rVV10", "starting_structure": "a guess, made by putting other elements into another crystal's structure, and relaxing or resizing it with learned potentials"}, "values": {"plasma_frequency_eV": 1.6, "rms_fermi_velocity_1e5_m_per_s": 3.18, "resistivity_times_mean_free_path_1e-16_ohm_m2": 63.6, "lowest_plasma_frequency_eV": 0.27, "highest_plasma_frequency_eV": 2.74, "resistivity_times_mean_free_path_along_best_axis_1e-16_ohm_m2": 21.8, "resistivity_times_mean_free_path_along_worst_axis_1e-16_ohm_m2": null}, "ground_state": {"method": "r²SCAN+rVV10", "program": "dft", "energy_above_hull_meV_per_atom": 44, "magnetic_order": "none"}, "notes_on_the_results": {"notes": ["The plasma frequency is 2.74 eV along c, 0.29 along b and 0.27 along a, with a root mean square of 1.60. On their own k-mesh, these sums have 0.38 states per eV and atom at the Fermi level.", "The resistivity times λ is 21.8 × 10⁻¹⁶ Ω m² along c, 1500 along b and 1500 along a, with a harmonic mean of 63.6. A product of over 999 isn't given as a value, since it is only rough, and the k-mesh's noise can make it far too low.", "Its free electrons move almost only along one direction. Such a metal often opens a gap by a Peierls distortion, which needs a larger cell or less symmetry than the relaxation allows."]}, "run_times": {"this_property": ["r²SCAN+rVV10 single point with band energies, 7 runs (22 atoms, 81 k-points): from 14 s (bands at 28 k-points) to 2.5 min (bands at 320 k-points) on 16 vCPUs, summing to 8.2 min.", "BoltzTraP2, band interpolation and Boltzmann transport, 4 runs (22 atoms, 6 bands): from 2 s (28 irreducible k-points) to 2 s (324 irreducible k-points) on 4 vCPUs (Intel Xeon), summing to 8 s.", "Together these used 2.2 vCPU-hours."]}}